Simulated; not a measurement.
{"formula": "Y4Ge7", "space_group": "C222_1", "property": "orbital make-up of the electronic states", "method": {"name": "r²SCAN, with Löwdin's projections of the states", "program": "our DFT code", "known_error": "In our tests on 61 crystals, our DFT code and VASP agreed within 0.05 eV on a centre and 1 point on a share nine times in ten, but another choice of orbitals often changes a share by 10 to 60% of itself, and typically moves a centre by 0.1 eV, or by 0.3 for an early metal's d and 0.7 for a metal's p."}, "notes": ["Our DFT code projects the states on free atoms' orbitals, made orthogonal by Löwdin's method, and our own script averages over energy, so counts and shares are approximate.", "A shell's centre is the mean energy of the middle 80% of its filled states, over all its element's atoms, and its marks are the means around their 10% and 90% points. Its count includes its share of the bonds, so a formally empty shell has one too.", "Energies are from the Fermi level, and states are counted down to −17 eV. A shell may have gaps between its marks, so its centre is a mean and needn't be a level. Weight in a distant band can pull a mark far out, and the centre too.", "Densities of states are of both spins, and are converged to about 5%, except beside narrow peaks and in dips. Those at the Fermi level are averaged over about 0.1 eV, so beside a steep edge they take in its tail.", "The rest of the states lies in shells that aren't named, such as most elements' outer s, or in no orbital, as between the atoms. Most metals' empty p shells aren't projected on, so their neighbours' counts and shares take in part of that weight.", "The d shell of Y is wide enough to take in part of the neighbours' states, so its weight in the filled states and at the Fermi level can be too high."], "structure": {"cell": {"a": 5.874, "b": 13.604, "c": 11.762}, "sites": [["Y", "4a", 0.0105, 0, 0], ["Y", "4b", 0, 0.5047, 0.25], ["Y", "8c", 0.24, 0.2451, 0.3808], ["Ge", "4b", 0, 0.0585, 0.25], ["Ge", "8c", 0.017, 0.4105, 0.0109], ["Ge", "8c", 0.1681, 0.1457, 0.6666], ["Ge", "8c", 0.2426, 0.1729, 0.1292]], "relaxed_in": "r²SCAN", "starting_structure": "a guess, made by putting other elements into another crystal's structure, and relaxing or resizing it with learned potentials"}, "values": {"filled_shells": {"Y 4d": {"electrons_per_atom": 2.2, "centre_eV": -2.7, "lower_mark_eV": -8.6, "upper_mark_eV": -0.5}, "Ge 4s": {"electrons_per_atom": 1.4, "centre_eV": -8.86, "lower_mark_eV": -11.5, "upper_mark_eV": -3.5}, "Ge 4p": {"electrons_per_atom": 2.8, "centre_eV": -3.42, "lower_mark_eV": -8.1, "upper_mark_eV": -1.2}}, "states_at_the_fermi_level_per_eV_per_atom": 0.29, "mean_states_per_eV_per_atom_in_ranges_from_the_fermi_level": {"−1.5 to 0 eV": 0.37, "−0.3 to 0 eV": 0.32, "0 to 0.3 eV": 0.32, "0 to 1.5 eV": 0.39}, "shares_at_the_fermi_level_percent": {"Y 4d": 52, "Ge 4p": 34, "Ge 4s": 9, "the rest": 4}, "states_at_the_fermi_level_per_eV_per_atom_of_its_element": {"Y 4d": 0.42, "Ge 4s": 0.042, "Ge 4p": 0.15}}, "ground_state": {"method": "r²SCAN", "program": "our DFT code", "energy_above_hull_meV_per_atom": 15, "magnetic_order": "none"}, "notes_on_the_results": {"notes": ["Within 1.5 eV of the Fermi level the density of states, per eV and atom and averaged over about 0.1 eV, is highest (0.56) at the lower end of that range. Within 1.5 eV of the Fermi level it is lowest (0.25) at −0.50 eV."]}, "run_times": {"this_property": ["Our DFT code, r²SCAN single point with density of states (22 atoms, 147 k-points, 864-point k-mesh for the density of states): 3.0 min on 16 vCPUs (AMD EPYC)."]}}